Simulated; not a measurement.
{"formula": "Na4ScSbO6", "space_group": "C2", "property": "lattice thermal conductivity", "of": {"temperature_K": 300}, "method": {"name": "the phonons' Boltzmann equation with three-phonon, four-phonon and isotope scattering, and wave-like tunnelling between branches, on forces from r²SCAN", "program": "The DFT code, phono3py 4.13 and FourPhonon 1.3, with our own scripts for the force constants", "known_error": "In our test of r²SCAN near 300 K on 44 crystals that are bonded in three dimensions, it lay typically 13% above single crystals' measured values and 50% above polycrystals', and one in ten was off by a factor of 2."}, "notes": ["The crystal is taken as perfectly ordered, and any mixing of its elements on one kind of site, as in a solid solution, would usually lower the conductivity, and greatly if their masses differ widely.", "The conductivity is a mean over directions, for the perfect lattice as it is at 0 K, whether or not that survives to this temperature.", "The force constants were fitted to the forces in 142 randomly displaced supercells, with Born charges found by perturbation theory with r²SCAN.", "The strongest bonds set the cubic forces' share, which says little of a loosely held atom.", "The carriers' medians are weighted by the heat that each mode carries, and that of the free path needn't be the product of the other two. These medians follow whichever modes still carry the heat, so more scattering can raise them.", "Branches are counted from the lowest at each wavevector.", "The phonons' mesh has 810 wavevectors, and a listed mode's share of the heat is that of all its equivalent wavevectors together. The modes nearest Γ also stand for the longer waves that the mesh misses, so their shares, and those of the lowest frequencies, depend on the mesh.", "Tunnelling between branches is in the conductivity, and is left out of the shares of the heat and of the medians.", "An element's sites are numbered in the order in which the structure lists them.", "Wavevectors q are in the reciprocal axes of the conventional cell.", "The values leave out spin–orbit coupling.", "The remaining notes are on the crystal's structure and ground state.", "The gap in r²SCAN is typically 20 to 30% too narrow, by our tests."], "structure": {"cell": {"a": 5.516, "b": 9.53, "c": 5.729, "beta": 109.2}, "sites": [["Na", "2a", 0, 0, 0], ["Na", "2a", 0, 0.3165, 0], ["Na", "2a", 0, 0.657, 0], ["Na", "2b", 0, 0.1584, 0.5], ["Sc", "2b", 0, 0.8258, 0.5], ["Sb", "2b", 0, 0.491, 0.5], ["O", "4c", 0.2008, 0.6503, 0.7102], ["O", "4c", 0.2313, 0.4771, 0.2928], ["O", "4c", 0.2444, 0.3474, 0.7105]], "relaxed_in": "r²SCAN", "starting_structure": "a guess, made by putting other elements into another crystal's structure, and relaxing or resizing it with learned potentials"}, "values": {"conductivity_W_per_m_K": 5.3, "conductivity_by_axis_W_per_m_K": {"a": 6.2, "b": 5.3, "c": 4.5}, "principal_conductivities_W_per_m_K": [4.3, 5.3, 6.2], "isotopically_pure_conductivity_W_per_m_K": 5.3, "conductivity_in_100_nm_grains_W_per_m_K": 3.6, "conductivity_by_axis_within_one_100_nm_grain_W_per_m_K": {"a": 4.2, "b": 3.8, "c": 3.1}, "frequency_below_which_heat_is_carried_in_100_nm_grains_cm-1": {"50%": 92, "90%": 258}, "percent_of_heat_by_the_lowest_three_branches_in_100_nm_grains": 73, "lattice_thermal_diffusivity_mm2_per_s": 1.9, "isochoric_heat_capacity_MJ_per_m3_K": 2.79, "heat_carriers": {"median_free_path_nm": 32, "median_speed_km_per_s": 3.9, "median_lifetime_ps": 8.1, "percent_of_heat_capacity_that_carries_half_the_heat": 0.6}, "frequency_below_which_heat_is_carried_cm-1": {"50%": 71, "90%": 214}, "percent_of_heat_by_frequency_cm-1": {"0 to 50": 28, "50 to 100": 41, "100 to 150": 16, "150 to 200": 5, "200 to 250": 3, "250 to 300": 3, "over 300": 5}, "percent_of_heat_by_branch": {"1": 16, "2": 38, "3": 27, "4": 3, "5": 1, "6": 1, "7 to 36": 14}, "modes_that_carry_the_most_heat": [{"branch": 3, "at": "q = (1/9, 0, 0)", "equivalent_wavevectors": 2, "frequency_cm-1": 49, "speed_km_per_s": 6.9, "lifetime_ps": 40, "percent_of_heat": 5.0}, {"branch": 2, "at": "q = (1/9, 1/5, 0)", "equivalent_wavevectors": 4, "frequency_cm-1": 43, "speed_km_per_s": 4.2, "lifetime_ps": 39, "percent_of_heat": 3.1}, {"branch": 2, "at": "q = (0, 1/5, 1/9)", "equivalent_wavevectors": 4, "frequency_cm-1": 42, "speed_km_per_s": 4.3, "lifetime_ps": 37, "percent_of_heat": 3.0}, {"branch": 3, "at": "q = (0, 1/5, 0)", "equivalent_wavevectors": 2, "frequency_cm-1": 51, "speed_km_per_s": 7.1, "lifetime_ps": 21, "percent_of_heat": 2.9}, {"branch": 1, "at": "q = (1/9, 0, −1/9)", "equivalent_wavevectors": 2, "frequency_cm-1": 31, "speed_km_per_s": 4.0, "lifetime_ps": 67, "percent_of_heat": 2.8}, {"branch": 3, "at": "q = (0, 0, 1/9)", "equivalent_wavevectors": 2, "frequency_cm-1": 43, "speed_km_per_s": 6.1, "lifetime_ps": 30, "percent_of_heat": 2.8}, {"branch": 3, "at": "q = (1/9, 1/5, −1/9)", "equivalent_wavevectors": 4, "frequency_cm-1": 71, "speed_km_per_s": 6.6, "lifetime_ps": 12, "percent_of_heat": 2.4}, {"branch": 2, "at": "q = (0, 1/5, 0)", "equivalent_wavevectors": 2, "frequency_cm-1": 30, "speed_km_per_s": 4.2, "lifetime_ps": 42, "percent_of_heat": 2.0}], "heat_capacity_weighted_anharmonic_linewidth_percent_of_frequency": 2.1, "cubic_forces_at_classical_thermal_displacements_percent_of_harmonic": 17, "four_phonon_percent_of_heat_carrying_phonons_scattering": 14, "tunnelling_percent_of_conductivity": 6}, "ground_state": {"method": "r²SCAN", "program": "dft", "energy_above_hull_meV_per_atom": 0, "magnetic_order": "none"}, "notes_on_the_results": {"notes": ["The direction of the lowest principal value lies 3° from the normal to a and b.", "The conductivity would be 21% higher without four-phonon scattering, and unchanged in the relaxation-time approximation.", "Our own correction for the longest sound waves, which phono3py's mesh samples poorly, gives 14% of the conductivity.", "The grains' walls are taken to scatter every phonon. The conductivity in grains includes 0.31 W/(m K) of tunnelling, which was calculated again with the walls' scattering added to the modes' widths. The values by axis within one grain include tunnelling.", "Tunnelling isn't calculated again for the mean values without four-phonon scattering and with one isotope of each element, but is held at 0.31 W/(m K).", "By the fitted force constants, the lowest optical mode at Γ is 110 cm⁻¹, with 84% of its kinetic energy on Na (63% on Na1 and 15% on Na3); and the lowest mode of the waves that double the cell, at q = (0, 0, 1/2), is 67 cm⁻¹, moving the atoms mostly along b, with 45% of its kinetic energy on Sb, 26% on O, 18% on Sc and 11% on Na. A mode can be low because its atoms are heavy, so these shares needn't show which atom is held most loosely.", "A separate calculation of its harmonic spectrum, by frozen waves, found no imaginary mode at its own wavevectors."]}, "run_times": {"this_property": ["Drawing of randomly displaced supercells: 2 s on 4 vCPUs (Intel Xeon).", "r²SCAN single point, 38 runs: from 6 s (60 atoms, 9 k-points) to 21 s (60 atoms, 2×2×2 k-mesh) on 16 vCPUs, summing to 6.6 min.", "r²SCAN single point, 108 runs: from 8 s (36 atoms, 6 k-points) to 46 s (60 atoms, 6 k-points) on 4 vCPUs, summing to 41 min.", "r²SCAN DFPT permittivity and Born charges with their ground state (12 atoms, 4×4×4 k-mesh, further k-points of its own for the field's response): 10 s on 16 vCPUs (AMD EPYC).", "phono3py and FourPhonon, phonon Boltzmann transport with three-phonon scattering and randomly sampled four-phonon processes, after a fit of force constants to given forces (12 atoms, 810 three-phonon q-points): 9.3 min on 16 vCPUs (AMD EPYC).", "Together these used 7.0 vCPU-hours."]}}